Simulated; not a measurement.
{"material": "R-3c Al₂O₃(0001) on P-3m1 GeSb₄Te₇(0001)", "family": "junctions of semiconductors and insulators", "design": {"substrate": "GeSb4Te7", "film": "Al2O3", "fit": 1}, "method": "Our DFT code. r²SCAN+rVV10 with PAW at 480 eV and a dipole correction, on two stoichiometric slabs that meet at one interface, in vacuum. A metal's slab is about 12 Å thick, and another's about 18 to 22 Å, or less in the densest crystals. The learned potential PET-MAD, with D3, thins the strained film, relaxes each slab's far face, and searches the placings of a few stored endings. It moves a magnetic metal, and some other magnets, only as a whole, and those thin as a usual metal does. For up to three pairs of endings, DFT then relaxes up to 6 Å on each side of the interface, with the rest of the film rigid, and the same atoms of each slab alone. The values are those of the pair with the highest work of separation less the cost of its two cuts, which is the potential's less what the bare slabs gain in DFT. Band edges are the unstrained bulk crystals' in HSE06, plus spin–orbit shifts from r²SCAN in VASP where an element is as heavy as Cu (in a magnet, only with Se, Br, Te or I). They are lined up by the atoms' potentials in each slab's middle, and followed to the interface along any field there. Where a metal's carriers enter r²SCAN's own bands, they are read just behind the relaxed atoms. The crystals were relaxed once beforehand in VASP's r²SCAN+rVV10, and PET-MAD ranked their faces.", "check_against_measurements": {"summary": "The valence offsets were compared with published measurements on 103 pairs, whatever face was measured, and the conduction offsets on 40, many of them derived from measured gaps. They were 0.91 and 0.93 eV off (root mean square). Half of the valence offsets were within 0.38 eV, but 19 missed by over 1 eV, and the worst by 3.9 eV. Sorted afterwards, those with a face that is said to be made neutral by a partly filled plane, or with a warning of a field, did no better than predicting no change, and those with a gap of over 6 eV were about 1.2 eV off. The work and the dipole are unchecked. About a fifth of the library was added after this comparison: most of its magnets, ordered alloys and semimetals, every crystal of over 24 atoms, and those with Pr, Nd or a noble gas.", "properties": {"valence offset": {"bar": "missed, with a mean error in a change of 0.92 eV, against a bar of 0.35 and 1.76 for predicting no change", "least_change_taken_as_resolved": "0.95 eV"}, "conduction offset": {"bar": "missed, with a mean error in a change of 0.70 eV, against a bar of 0.35 and 1.42 for predicting no change", "least_change_taken_as_resolved": "0.95 eV"}}}, "known_limit": "Our DFT code often warns that a k-mesh, which is shifted off Γ, lacks the crystal's symmetry. For 107 bulk crystals with that warning, the HSE06 gaps were within 0.1 eV of VASP's. Its effect on the slabs is untested.", "no_result": "The band edges of bulk GeSb₄Te₇ couldn't be calculated, so no DFT was run on the interface. The electrons did not reach self-consistency.", "run_times": ["r²SCAN+rVV10 potentials and edges of a bulk crystal in our DFT code, 2 runs (10 to 12 atoms): 8 to 17 s each on 16 vCPUs (AMD EPYC).", "HSE06 band edges of a bulk crystal in our DFT code, 2 runs (10 to 12 atoms): 20 to 36 s each on 16 vCPUs (AMD EPYC, Intel Xeon).", "a step, with no result: 393 s on 16 vCPUs (AMD EPYC).", "structure search with the learned potential PET-MAD and D3 (168 atoms): 344 s on 16 vCPUs (AMD EPYC)."]}